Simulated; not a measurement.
{"material": "amorphous As₂₂Si₁₂Te₅₂.₈Se₁₃.₂", "family": "chalcogenide glasses", "design": {"Ge": 0, "As": 22, "Sb": 0, "Si": 12, "Ga": 0, "chalcogens": {"Te": 80, "Se": 20}}, "nominal_atomic_percent": {"As": 22, "Si": 12, "Te": 52.8, "Se": 13.2}, "method": "One small cell of this glass, which a learned potential quenched from the melt. r²SCAN-D3 in the DFT code relaxed the atoms without spin, in a cell whose volume the potential had set, and HSE06 was run on the result. A gap lies between a cell's highest filled and lowest empty levels at Γ. The gap without tail states leaves about four orbitals per hundred atoms out of each band. The formation energy is from the elements' crystals, with no correction. The quench is many orders of magnitude faster than any real melt's, and the glass has no hydrogen or pores, so a deposited film may be denser or lighter. This composition may crystallise or unmix when it is really melted. In tests r²SCAN-D3 lowered the potential's resting cells by 20 to 75 meV/atom, so the potential's structures are approximate.", "check_against_measurements": "None of these values has been checked against measurements.", "atoms_in_the_cell": {"As": 18, "Se": 11, "Si": 10, "Te": 43}, "shows_crystalline_order": false, "formation_energy_ev_per_atom": 0.006, "r2scan_gap_ev": 0.466, "r2scan_gap_without_tail_states_ev": 1.32, "hse06_gap_ev": 0.74, "hse06_gap_without_tail_states_ev": 1.705, "relaxation": {"converged": true, "steps": 26, "energy_change_ev": -2.628, "largest_force_left_ev_per_angstrom": 0.028}, "structure_from_the_learned_potential": {"cubic_cell_side_angstrom": 14.048, "positions_angstrom": {"As": [[7.433, 13.419, 7.245], [3.138, 11.339, 1.99], [3.542, 10.73, 4.369], [8.862, 13.28, 11.373], [1.03, 8.8, 6.892], [8.397, 2.506, 7.278], [12.397, 7.308, 5.497], [13.384, 7.662, 9.512], [4.997, 8.781, 13.878], [12.974, 12.95, 6.626], [3.525, 13.779, 2.369], [2.038, 6.613, 13.274], [10.723, 11.505, 9.063], [1.425, 6.805, 8.352], [9.521, 1.479, 12.273], [10.938, 10.125, 2.665], [1.585, 8.749, 0.503], [2.982, 1.756, 5.512]], "Se": [[14.025, 12.444, 2.971], [6.644, 1.301, 8.454], [7.642, 8.898, 4.41], [11.329, 1.018, 13.813], [4.717, 8.859, 7.392], [8.707, 7.759, 0.857], [11.053, 1.755, 3.454], [11.644, 5.39, 2.411], [7.479, 6.996, 8.71], [8.726, 3.302, 1.309], [4.493, 6.209, 10.381]], "Si": [[9.342, 8.355, 2.992], [10.129, 3.8, 3.041], [10.595, 6.639, 4.036], [9.906, 1.345, 1.516], [1.173, 0.262, 2.564], [6.659, 6.831, 10.849], [6.455, 7.33, 1.065], [5.22, 6.797, 8.292], [2.91, 3.597, 7.108], [2.77, 9.784, 8.194]], "Te": [[0.725, 2.13, 4.244], [4.867, 5.092, 6.456], [7.251, 11.328, 8.85], [13.313, 11.292, 8.628], [11.355, 7.123, 7.899], [6.804, 1.684, 4.4], [3.411, 0.536, 13.891], [0.662, 4.746, 6.914], [2.234, 9.252, 10.626], [3.566, 2.447, 9.292], [9.043, 4.911, 5.013], [11.111, 1.994, 10.256], [0.329, 8.045, 2.713], [5.774, 5.1, 0.049], [1.408, 12.131, 5.347], [5.014, 12.547, 10.317], [0.746, 1.243, 0.259], [2.381, 8.217, 4.597], [9.602, 12.158, 3.633], [8.338, 13.39, 1.505], [13.283, 9.244, 13.464], [13.703, 5.552, 13.5], [9.921, 0.331, 7.076], [11.879, 9.895, 5.136], [0.228, 0.411, 10.28], [9.953, 11.426, 12.907], [2.441, 11.667, 12.049], [9.502, 3.954, 9.229], [4.435, 2.892, 3.64], [5.616, 10.883, 1.25], [3.021, 12.263, 7.851], [1.341, 2.895, 10.823], [6.704, 9.127, 11.916], [7.979, 5.148, 12.124], [3.136, 5.306, 1.217], [9.515, 10.324, 7.03], [5.893, 13.189, 4.988], [10.512, 9.614, 10.896], [6.505, 13.515, 12.533], [13.93, 1.136, 7.613], [13.8, 11.88, 12.919], [5.872, 7.235, 3.508], [12.655, 5.574, 10.955]]}}, "structure_relaxed_by_dft": {"cubic_cell_side_angstrom": 14.048, "positions_angstrom": {"As": [[7.306, 13.586, 7.441], [2.886, 11.333, 1.886], [3.411, 10.704, 4.228], [8.801, 13.314, 11.435], [1.145, 9.084, 6.748], [7.98, 2.786, 7.573], [12.516, 7.505, 5.534], [13.288, 7.845, 9.383], [5.232, 8.671, 0.055], [13.144, 13.109, 6.421], [3.543, 13.729, 2.34], [1.597, 5.647, 13.318], [10.563, 11.752, 8.746], [1.326, 7.074, 8.209], [9.612, 1.426, 12.364], [10.651, 10.272, 2.836], [2.216, 7.47, 0.867], [3.022, 2.023, 5.518]], "Se": [[0.018, 12.537, 2.893], [6.537, 1.268, 8.892], [7.57, 8.568, 4.378], [11.431, 0.888, 13.842], [4.861, 8.917, 7.512], [8.938, 7.446, 0.979], [11.367, 1.555, 3.41], [12.075, 5.27, 2.6], [7.506, 6.979, 8.828], [9.012, 3.267, 1.455], [4.456, 6.352, 10.513]], "Si": [[9.441, 8.188, 3.105], [10.519, 3.671, 3.122], [10.869, 6.57, 4.081], [10.017, 1.195, 1.572], [1.214, 0.339, 2.499], [6.666, 6.76, 10.973], [6.663, 7.128, 1.171], [5.226, 6.855, 8.44], [2.826, 3.863, 7.092], [2.886, 9.88, 8.204]], "Te": [[0.729, 2.187, 4.254], [5.035, 5.03, 6.698], [7.083, 11.352, 8.864], [13.218, 11.526, 8.498], [11.248, 7.303, 7.794], [6.763, 1.755, 4.278], [3.491, 0.489, 13.857], [0.68, 5.099, 6.619], [2.368, 9.298, 10.621], [3.382, 2.845, 9.354], [9.566, 4.727, 5.2], [11.122, 1.924, 10.289], [14.032, 8.678, 1.583], [5.714, 5.11, 14.028], [1.556, 12.471, 5.319], [5.16, 12.749, 10.372], [0.829, 1.357, 0.209], [2.376, 8.324, 4.545], [9.133, 12.003, 4.154], [8.366, 13.385, 1.654], [13.249, 9.2, 13.023], [13.009, 5.773, 13.167], [9.516, 0.84, 6.719], [12.46, 9.965, 4.698], [0.08, 0.114, 10.192], [10.341, 11.613, 12.66], [2.582, 11.63, 12.181], [9.51, 3.989, 9.367], [4.414, 3.078, 3.536], [5.479, 10.719, 1.71], [3.003, 12.342, 7.877], [1.117, 2.666, 10.846], [6.984, 9.026, 12.086], [7.677, 4.71, 12.042], [1.899, 5.023, 1.761], [9.373, 10.462, 6.786], [5.756, 13.457, 5.191], [10.364, 9.833, 10.528], [6.579, 12.972, 12.819], [13.982, 1.223, 7.604], [13.882, 11.883, 12.822], [6.111, 6.603, 3.549], [12.716, 5.528, 10.466]]}}, "run_times": ["a learned potential's quench at 0.5 K/ps in LAMMPS, 4 melts to a run, 4 runs (400 to 401 atoms): 6,552 to 7,493 s each on 4 vCPUs (AMD EPYC).", "a learned potential's quench of 6 small cells in LAMMPS (82 atoms): 287 s on 4 vCPUs (AMD EPYC).", "r²SCAN-D3 relaxation, 6 runs (81 to 83 atoms): 118 to 600 s each on 16 vCPUs (AMD EPYC).", "r²SCAN-D3 single point, 6 runs (81 to 83 atoms): 11 to 21 s each on 16 vCPUs (AMD EPYC).", "HSE06 single point, 6 runs (81 to 83 atoms): 30 to 81 s each on 16 vCPUs (AMD EPYC)."]}